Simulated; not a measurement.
{"formula": "NaCmBr4", "space_group": "P-1", "property": "effective masses", "method": {"name": "r²SCAN+rVV10 without spin–orbit coupling or phonons, as the bare bands' conductivity masses, averaged over each edge's carriers at 300 K", "program": "The DFT code and BoltzTraP2 26.3.1"}, "notes": ["A carrier's mass is the harmonic mean over directions.", "The distance to the next band is the least at one k-point, among the states within 0.1 eV of the edge.", "The moments are held in their order, which a real crystal may have lost at 300 K. Another order, even of nearly the same energy, can halve or double a heavy mass.", "Values are capped at 50 mₑ. A heavier mass is only rough, and the interpolation's noise can make it far too light.", "In reality an actinide's 5f bands are much changed by spin–orbit coupling and by correlation, which are left out, so the figures for any edge that is made of them are only a rough guide.", "The remaining notes are on the crystal's structure and ground state.", "Nearly all the compounds of Cm from which the hull is built are copies of like elements' compounds, so a missing competing phase is likelier than usual.", "The gap of a halide in r²SCAN+rVV10 is typically 25 to 35% too narrow, by our tests.", "With spin–orbit coupling a gap in r²SCAN+rVV10 is usually too narrow, so it needn't be nearer the real one than the gap without.", "r²SCAN+rVV10 can choose the wrong magnetic order, or give one to a crystal that really has none."], "caution": "Some of these results are doubtful; see the notes after them.", "values": {"electron_mass_mₑ": "over 50", "electron_masses_by_direction_mₑ": {"at 2° from a": "over 50", "at 2° from the normal to the ac plane": "over 50", "normal to the ab plane": "over 50"}, "electron_density_of_states_mass_mₑ": 24, "effective_density_of_conduction_states_at_300_K_per_cm3": 2.9e+21, "distance_to_the_next_conduction_band_of_its_spin_eV": 0.04, "hole_mass_mₑ": 3.8, "hole_masses_by_direction_mₑ": {"at 9° from c": 2.4, "at 15° from the normal to the bc plane": 3.5, "at 16° from b": 11}, "hole_density_of_states_mass_mₑ": 4.2, "effective_density_of_valence_states_at_300_K_per_cm3": 2.2e+20, "distance_to_the_next_valence_band_of_its_spin_eV": 0.0}, "structure": {"cell": {"a": 6.892, "b": 7.115, "c": 7.386, "alpha": 90.06, "beta": 88.37, "gamma": 80.43}, "sites": [["Na", "2i", 0.2224, 0.1823, 0.0505], ["Cm", "2i", 0.2095, 0.6991, 0.4411], ["Br", "2i", 0.0618, 0.5003, 0.7559], ["Br", "2i", 0.0903, -0.0011, 0.7181], ["Br", "2i", 0.4011, 0.7771, 0.1177], ["Br", "2i", 0.4203, 0.2983, 0.3862]], "relaxed_in": "r²SCAN+rVV10", "starting_structure": "a guess, made by putting other elements into another crystal's structure, with its cell estimated from like compounds, by learned potentials and a fit to DFT's volumes"}, "ground_state": {"method": "r²SCAN+rVV10", "program": "dft", "energy_above_hull_meV_per_atom": 23, "magnetic_order": "antiferromagnetic"}, "notes_on_the_results": {"notes": ["Electrons: 250 mₑ at 2° from a, 1700 at 2° from the normal to the ac plane and 4600 normal to the ab plane, with a harmonic mean of 620. Their density-of-states mass, with all bands and valleys, is 23.6 mₑ. At the edge's own wavevector, the next band of its spin lies 0.06 eV higher. Among the states within 0.1 eV of the edge, that vertical distance falls to about 0.04 eV.", "HSE06 puts a band edge in another valley, so the masses may differ from these.", "The magnetic cell is twice as large as the crystal's primitive cell. That folds the bands, so the next band can be the same one, brought from another wavevector."], "on_the_method": {"known_error": "We have no test on magnets or on bands as narrow as its electrons' and holes', whose masses depend strongly on the functional, and whose real carriers often hop as small polarons."}}, "run_times": {"this_property": ["r²SCAN+rVV10 single point with band energies, 8 runs (24 atoms, 60 k-points, spin-polarised): from 86 s (bands at 160 k-points) to 5.5 min (bands at 272 k-points) on 16 vCPUs, summing to 23 min.", "BoltzTraP2, band interpolation and Boltzmann transport (24 atoms, 50 bands, 544 irreducible k-points): 7 s on 4 vCPUs (AMD EPYC).", "Together these used 6.1 vCPU-hours."]}}